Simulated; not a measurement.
{"material": "Fm-3m NiSi₂(110) on Pnma LaRhO₃(100)", "family": "metals on semiconductors and insulators", "design": {"substrate": "LaRhO3", "film": "NiSi2", "fit": 1}, "method": "One abrupt interface between two stoichiometric slabs in vacuum, at 0 K, with the film strained to the substrate. Indices are on the axes of each space group's standard setting. Each crystal was relaxed beforehand in r²SCAN+rVV10 in VASP. The learned potential PET-MAD ranked its faces and endings, and with D3 chose the arrangement, and but for magnetic metals and some other magnets set the film's thinning and inner displacements and each slab's far face, which DFT holds as they are. r²SCAN+rVV10 in our DFT code (PAW, 480 eV, dipole correction) relaxed up to 6 Å on each side of the interface, and the same atoms of each slab alone, for up to three pairs of endings. The values are those of the pair with the highest work of separation less the cost of its two cuts, which is the potential's less what the bare slabs gain in DFT. Band edges are those of the unstrained bulk crystals in HSE06, plus any spin–orbit shift from r²SCAN in VASP, lined up by the atoms' potentials in each slab's middle, and followed to the interface along any field there.", "check_against_measurements": {"summary": "The barriers were compared with published measurements on 249 pairs, whatever face was measured and with a pair's two barriers related by its measured gap, and were 0.45 eV off for electrons and 0.53 for holes (root mean square), with the largest misses on wide gaps. Their differences between two substrates under one metal beat predicting none, though for electrons only narrowly without the gaps of over 5 eV, but those between two metals on one substrate didn't: they were 0.44 eV off against 0.38, though 70% of those measured at 0.2 eV or more had the right sign. The works were compared with those of 62 pairs, mostly from liquid drops on ceramics or glass and then raised by 28% (the median by which the solid metals' calculated surface energies exceed their liquids' measured surface tensions), and were 0.76 J/m² too high on average, most of all on nitrides, SiC and diamond, and their differences were worse than predicting none (1.04 against 0.54 J/m²). The dipole is unchecked. Where two metals' barriers were calculated to differ by 0.65 eV or more, the measured difference was typically a third of that, so a ranking of metals is the calculation's, and may not hold in real contacts. The 25 electron barriers that were calculated at 0.6 eV or less, with 1.5 eV or more for holes, were 0.5 eV too low on average. About a fifth of the library was added after this comparison: most of its magnets, ordered alloys and semimetals, every crystal of over 24 atoms, and those with Pr, Nd or a noble gas. Eleven electron barriers with those metals, seven of them Cr's, were then 0.77 eV off, or 0.43 without Cr on BN, which was 2.2 eV too low. Three more were stopped unfinished.", "properties": {"electron barrier": {"bar": "missed, with an error in a change of substrate of 0.63 eV, against a bar of 0.40 and 1.31 for predicting no change", "least_change_taken_as_resolved": "0.65 eV"}, "hole barrier": {"bar": "missed, with an error in a change of substrate of 0.80 eV, against a bar of 0.40 and 1.71 for predicting no change", "least_change_taken_as_resolved": "0.8 eV"}}, "failed": {"a barrier's change between two metals on one substrate": "an error of 0.44 eV, against a bar of 0.40 and 0.38 for predicting no change", "work of separation": "an error in a change of 1.04 J/m², against a bar of 0.45 and 0.54 for predicting no change"}}, "known_limit": "Against measurements of liquid metals on crystals with a gap, this method's works of separation did worse than predicting no change. They are those of ideal, clean faces, and can be many times the measured ones, above all on diamond, SiC and nitrides.", "warnings": ["Nothing tests how far the two crystals would react in time, or whether this interface could be grown. Other faces, endings or oxygen contents can give very different values."], "caution": "Some of these results are doubtful; see the notes after them.", "substrate": {"formula": "LaRhO3", "space_group": "Pnma", "lattice_lengths_A": [5.721, 7.881, 5.514], "face": "(100)", "cells_in_the_ending": 1, "outer_planes_before_relaxing": "O₂, LaO at 0.9 Å, Rh₂O at 1.2 Å, La at 1.5 Å", "on_the_relaxed_bare_face": "each element's outermost atom lies at a depth of 0.0 Å for O, 0.6 Å for La and 1.0 Å for Rh", "hse06_gap_eV": 2.15, "r2scan_rvv10_gap_without_spin_orbit_coupling_eV": 0.87, "spin_orbit_coupling_included": true, "bare_ionisation_energy_eV": 5.56, "bare_electron_affinity_eV": 3.41}, "film": {"formula": "NiSi2", "space_group": "Fm-3m", "lattice_lengths_A": [5.375, 5.375, 5.375], "face": "(110)", "cells_in_the_ending": 1, "outer_planes_before_relaxing": "NiSi₂, NiSi₂ at 1.9 Å", "on_the_relaxed_bare_face": "each element's outermost atom lies at a depth of 0.0 Å for Si and 0.1 Å for Ni", "note": "The lattice lengths are the unstrained crystal's, and the bare levels the strained film's.", "bare_work_function_eV": 4.87}, "fit": "2 cells of NiSi₂(110) on 1 of LaRhO₃(100), with [001] along [001], in 43.5 Å² and 122 atoms; the film is strained by +3.7% and +2.6% in the plane and −1.9% along its normal", "values": {"electron_barrier_eV": 0.95, "hole_barrier_eV": 1.19, "work_of_separation_J_per_m2": 3.15, "shortest_distance_across_A": 1.65, "interface_dipole_eV": 0.5}, "standard_errors": {"electron_barrier_eV": 0.01, "hole_barrier_eV": 0.01, "interface_dipole_eV": 0.02}, "definitions": {"electron_barrier_eV": "The substrate's conduction edge less the Fermi level.", "hole_barrier_eV": "The Fermi level less the substrate's valence edge.", "work_of_separation_J_per_m2": "The energy to part the interface into two relaxed slabs, with the film still strained.", "shortest_distance_across_A": "The shortest distance between an atom of the substrate and one of the film.", "interface_dipole_eV": "How far joining raises the film's levels against the substrate's, from where a common vacuum level puts them.", "standard_errors": "Rough allowances for tied endings, a field in a slab, charge in r²SCAN's bands or a semimetal's gap on the k-mesh. They aren't statistical, and leave out the method's own error."}, "search": ["the learned potential PET-MAD, with D3's dispersion, relaxed 32 placings of 2 pairs of endings, and has a work of separation of 3.22 J/m² for this one", "LaRhO₃ ends, before relaxing and in one cell of its face, in O₂, LaO at 0.9 Å, Rh₂O at 1.2 Å, La at 1.5 Å", "NiSi₂ ends, before relaxing and in one cell of its face, in NiSi₂, NiSi₂ at 1.9 Å"], "other_endings": ["in the same DFT with LaRhO₃ ending in O, O at 0.6 Å, LaO at 1.5 Å, Rh₂O at 1.8 Å (the cut goes through a plane of O₂, and leaves it partly filled, with O), which ranks 0.12 J/m² behind: electron barrier 0.93 eV, hole barrier 1.22 eV, dipole +0.55 eV and work of separation 3.15 J/m², with a bare ionisation energy of 5.54 eV for LaRhO₃ and Si–O nearest across (its joined cell's furthest atom, of O, moved 1.81 Å; less sure, for a rearranged joined cell, a rearranged bare slab and the start of a reaction or of mixing)", "another pair of endings ties with the first, in this ranking or in the potential's alone, so its values could have come first"], "bonding": "shortest distance across 1.65 Å (Si–O, the film's atom first); contacts within 1.17 times their covalent radii and 0.7 Å of both atoms' shortest: Si–O 4.6 per nm² at 1.65 Å, Si–Rh 4.6 per nm² at 2.32 Å, Ni–La 4.6 per nm² at 3.02–3.35 Å", "structure": {"cell_A": [[5.514, 0.0, 0.0], [0.0, 7.881, 0.0], [0.0, 0.0, 48.0]], "symbols": "O O La O Rh Rh O La O O O O La O Rh Rh O La O O O O La O Rh Rh O La O O O O La O Rh Rh O La O O O O La O Rh Rh O La O O O O La O Rh Rh O La O O O O La O Rh Rh O La O O O O La O Rh Rh O La O O Ni Si Si Ni Si Si Ni Si Si Ni Si Si Ni Si Si Ni Si Si Ni Si Si Ni Si Si Ni Si Si Ni Si Si Ni Si Si Ni Si Si Ni Si Si Ni Si Si", "substrate_atoms": 80, "positions_from_the_learned_potential_A": [[4.57, 3.78, 6.69], [4.58, 0.15, 6.69], [5.46, 5.91, 7.33], [2.37, 1.97, 7.5], [2.92, 0.08, 7.74], [2.91, 3.85, 7.74], [3.23, 5.91, 7.78], [5.48, 1.97, 7.85], [1.1, 4.31, 8.78], [1.1, 7.5, 8.78], [3.77, 3.63, 9.51], [3.77, 0.32, 9.51], [2.62, 5.91, 10.17], [0.52, 1.97, 10.26], [0.0, 0.0, 10.49], [0.0, 3.94, 10.49], [4.97, 5.91, 10.64], [2.8, 1.97, 10.9], [1.66, 4.32, 11.68], [1.66, 7.5, 11.68], [4.44, 3.55, 12.24], [4.44, 0.39, 12.24], [0.08, 5.91, 13.04], [2.22, 1.97, 13.26], [2.76, 0.0, 13.39], [2.76, 3.94, 13.39], [3.29, 5.91, 13.52], [5.43, 1.97, 13.73], [1.08, 4.33, 14.53], [1.08, 7.49, 14.53], [3.83, 3.55, 15.1], [3.83, 0.39, 15.1], [2.67, 5.91, 15.9], [0.54, 1.97, 16.12], [0.0, 0.0, 16.25], [0.0, 3.94, 16.25], [4.98, 5.91, 16.38], [2.84, 1.97, 16.59], [1.68, 4.33, 17.39], [1.68, 7.49, 17.39], [4.44, 3.55, 17.96], [4.44, 0.39, 17.96], [0.08, 5.91, 18.76], [2.22, 1.97, 18.98], [2.76, 0.0, 19.11], [2.76, 3.94, 19.11], [3.29, 5.91, 19.24], [5.43, 1.97, 19.45], [1.08, 4.33, 20.25], [1.08, 7.49, 20.25], [3.83, 3.55, 20.82], [3.83, 0.39, 20.82], [2.67, 5.91, 21.62], [0.54, 1.97, 21.84], [0.0, 0.0, 21.97], [0.0, 3.94, 21.97], [4.98, 5.91, 22.1], [2.84, 1.97, 22.31], [1.68, 4.33, 23.11], [1.68, 7.49, 23.11], [4.44, 3.54, 23.67], [4.44, 0.4, 23.67], [0.05, 5.91, 24.56], [2.2, 1.97, 24.86], [2.73, 7.88, 24.78], [2.73, 3.95, 24.78], [3.24, 5.91, 24.87], [5.35, 1.97, 25.21], [1.11, 4.24, 25.94], [1.12, 7.58, 25.94], [3.76, 3.61, 26.57], [3.77, 0.34, 26.57], [2.6, 5.91, 27.23], [0.23, 1.97, 27.67], [5.3, 7.84, 27.89], [5.3, 3.98, 27.89], [4.97, 5.91, 27.39], [2.53, 1.97, 27.61], [1.61, 4.21, 28.77], [1.61, 7.61, 28.78], [3.28, 1.99, 41.18], [4.71, 3.95, 41.31], [1.86, 3.95, 41.31], [0.53, 3.94, 39.31], [1.85, 1.97, 39.46], [4.72, 1.97, 39.46], [3.29, 1.97, 37.57], [4.6, 3.94, 37.55], [1.97, 3.94, 37.55], [0.53, 3.93, 35.72], [1.87, 1.96, 35.72], [4.71, 1.96, 35.72], [3.29, 1.97, 33.88], [4.62, 3.94, 33.87], [1.96, 3.94, 33.87], [0.53, 3.94, 32.01], [1.79, 1.97, 32.09], [4.79, 1.97, 32.06], [3.29, 1.97, 30.48], [4.53, 3.91, 30.09], [2.1, 3.97, 30.33], [3.28, 5.93, 41.18], [4.71, 0.01, 41.31], [1.86, 0.01, 41.31], [0.53, 7.88, 39.31], [1.85, 5.91, 39.46], [4.72, 5.91, 39.46], [3.29, 5.91, 37.57], [4.6, 7.88, 37.55], [1.97, 7.88, 37.55], [0.53, 7.88, 35.72], [1.87, 5.91, 35.72], [4.71, 5.91, 35.72], [3.29, 5.91, 33.88], [4.62, 7.88, 33.87], [1.96, 0.0, 33.87], [0.53, 0.0, 32.01], [1.82, 5.91, 32.06], [4.82, 5.91, 32.09], [3.38, 5.91, 30.51], [4.52, 0.03, 30.09], [2.1, 7.85, 30.33]], "relaxed_positions_A": [[4.57, 3.78, 6.69], [4.58, 0.15, 6.69], [5.46, 5.91, 7.33], [2.37, 1.97, 7.5], [2.92, 0.08, 7.74], [2.91, 3.85, 7.74], [3.23, 5.91, 7.78], [5.48, 1.97, 7.85], [1.1, 4.31, 8.78], [1.1, 7.5, 8.78], [3.77, 3.63, 9.51], [3.77, 0.32, 9.51], [2.62, 5.91, 10.17], [0.52, 1.97, 10.26], [0.0, 0.0, 10.49], [0.0, 3.94, 10.49], [4.97, 5.91, 10.64], [2.8, 1.97, 10.9], [1.66, 4.32, 11.68], [1.66, 7.5, 11.68], [4.44, 3.55, 12.24], [4.44, 0.39, 12.24], [0.08, 5.91, 13.04], [2.22, 1.97, 13.26], [2.76, 0.0, 13.39], [2.76, 3.94, 13.39], [3.29, 5.91, 13.52], [5.43, 1.97, 13.73], [1.08, 4.33, 14.53], [1.08, 7.49, 14.53], [3.83, 3.55, 15.1], [3.83, 0.39, 15.1], [2.67, 5.91, 15.9], [0.54, 1.97, 16.12], [0.0, 0.0, 16.25], [0.0, 3.94, 16.25], [4.98, 5.91, 16.38], [2.84, 1.97, 16.59], [1.68, 4.33, 17.39], [1.68, 7.49, 17.39], [4.44, 3.55, 17.96], [4.44, 0.39, 17.96], [0.08, 5.91, 18.76], [2.22, 1.97, 18.98], [2.76, 0.0, 19.11], [2.76, 3.94, 19.11], [3.29, 5.91, 19.24], [5.43, 1.97, 19.45], [1.08, 4.33, 20.25], [1.08, 7.49, 20.25], [3.83, 3.55, 20.82], [3.83, 0.39, 20.82], [2.67, 5.91, 21.62], [0.54, 1.97, 21.84], [0.0, 0.0, 21.97], [0.0, 3.94, 21.97], [4.98, 5.91, 22.1], [2.84, 1.97, 22.31], [1.68, 4.33, 23.11], [1.68, 7.49, 23.11], [4.45, 3.55, 23.67], [4.45, 0.39, 23.67], [0.07, 5.91, 24.56], [2.22, 1.97, 24.83], [2.74, 7.87, 24.78], [2.74, 3.95, 24.78], [3.24, 5.91, 24.88], [5.37, 1.97, 25.2], [1.14, 4.23, 25.97], [1.14, 7.59, 25.97], [3.79, 3.61, 26.56], [3.79, 0.34, 26.56], [2.62, 5.91, 27.24], [0.2, 1.97, 27.68], [5.31, 7.83, 27.9], [5.31, 3.99, 27.9], [5.02, 5.91, 27.41], [2.53, 1.97, 27.6], [1.6, 4.21, 28.81], [1.6, 7.61, 28.81], [3.25, 1.99, 41.25], [4.67, 3.96, 41.38], [1.82, 3.96, 41.38], [0.49, 3.94, 39.38], [1.81, 1.98, 39.53], [4.68, 1.98, 39.53], [3.25, 1.97, 37.64], [4.57, 3.94, 37.62], [1.93, 3.94, 37.62], [0.49, 3.94, 35.79], [1.83, 1.97, 35.79], [4.67, 1.97, 35.79], [3.25, 1.97, 33.97], [4.59, 3.94, 33.91], [1.91, 3.94, 33.92], [0.49, 3.94, 32.05], [1.78, 1.97, 32.12], [4.73, 1.97, 32.12], [3.26, 1.97, 30.53], [4.5, 3.88, 30.07], [2.08, 3.94, 30.36], [3.25, 5.93, 41.25], [4.67, 0.02, 41.38], [1.82, 0.02, 41.38], [0.49, 7.89, 39.38], [1.81, 5.92, 39.53], [4.68, 5.92, 39.53], [3.25, 5.91, 37.64], [4.57, 7.88, 37.62], [1.93, 7.88, 37.62], [0.49, 7.88, 35.79], [1.83, 5.91, 35.79], [4.67, 5.91, 35.79], [3.25, 5.91, 33.92], [4.59, 7.88, 33.91], [1.91, -0.0, 33.92], [0.49, 0.0, 32.05], [1.8, 5.91, 32.06], [4.79, 5.91, 32.11], [3.36, 5.91, 30.51], [4.5, 0.06, 30.07], [2.08, 7.88, 30.36]], "largest_force_eV_per_A": 0.032}, "notes_on_the_results": {"warnings": ["Alone, the slab of LaRhO₃ has states deep in its gap, as a face that isn't fully reconstructed does. Its bare levels, the dipole and the work may therefore be far from a real surface's, and so may the line-up where the crystals hardly bond."]}, "run_times": ["structure search with the learned potential PET-MAD and D3 (122 atoms): 617 s on 16 vCPUs (AMD EPYC).", "r²SCAN+rVV10 potentials and edges of a bulk crystal in our DFT code (20 atoms): 6 s on 16 vCPUs (AMD EPYC).", "HSE06 band edges of a bulk crystal in our DFT code (20 atoms): 7 s on 60 vCPUs (AMD EPYC).", "r²SCAN+rVV10 relaxation of a slab in our DFT code, 5 runs (42 to 122 atoms): 25 to 463 s each on 16 vCPUs (Intel Xeon).", "r²SCAN+rVV10 single point of a slab in our DFT code, 5 runs (42 to 122 atoms): 21 to 328 s each on 16 vCPUs (AMD EPYC, Intel Xeon)."]}